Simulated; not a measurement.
{"reaction": "Si(CH3)3(N(CH3)2) + Zn(C2H5)2 → Si(CH2CH3)(CH3)3 + Zn(N(CH3)2)(C2H5)", "what": "Exchange of ligands in the gas: N(CH3)2 on Si changes places with C2H5 on the Zn of Zn(C2H5)2.", "about": "One reaction of two uncharged molecules in the gas. The first is a precursor for atomic layer or chemical vapour deposition, a fragment of one or the product of its earlier exchanges, and the other a co-reactant, etchant, by-product or radical that it may meet. Such reactions run where doses overlap, and are only analogues of those on a surface. The reaction was listed by rule, so the same pair may react faster in another way, and its molecules may never have been made. Each is taken as a monomer, though some, such as BH3 and many of Al's, dimerise. Formulas show which atoms are joined, and no multiple bonds.", "method": {"program": "PySCF 2.15.1, in Gaussian basis sets with density fitting. Elements beyond Kr have scalar-relativistic core potentials, and lighter ones no relativity.", "search": "The learned potential OrbMol-v2 searched each molecule's shapes, conformers and spins. It sought the path from random guesses with the bonds half made, and by drawing the free molecules together, and followed each saddle down on both sides. Isomers of one complex are taken to interconvert freely.", "structures": "The lowest few forms of each molecule and the lowest path's saddles were relaxed in ωB97X-D3(BJ), in def2-TZVP with def2-SVP on C and H. So were that path's intermediates, and the reactants' complex and the deepest one where the potential binds them by over 34 kJ/mol, in one whole spin. That functional also gave the harmonic vibrations (by finite differences), the dipoles, the Mayer bond orders and the Hirshfeld charges, whose free atoms are spherical, spin-restricted Hartree–Fock ones.", "energies": "Single points on those structures in def2-TZVPD, with no counterpoise correction. ωB97M-V is the main method, and each molecule has the spin that is lowest in it. Open shells are unrestricted, and so is a singlet saddle, pair's complex or molecule with a partly filled d shell, where ωB97X-D3(BJ) finds that lower. Those states were tested for stability only in that functional, from which the others start. The d⁰ molecules of Cr, Ru and Os were tested too, unless a doubt says otherwise, but are taken as open shells only where all four functionals prefer that by 8 kJ/mol or more, since exact exchange favours it. Other singlet molecules are restricted and untested. r²SCAN has no exact exchange, and usually puts barriers too low. Spin–orbit coupling is left out, but for the levels of free O, OH and halogen atoms, which are from separate first-order PBE0 runs in our DFT code.", "CCSD(T)": "On restricted Hartree–Fock orbitals with a frozen core, in def2-TZVPP, plus MP2's change on going to def2-QZVPP. It isn't extrapolated to a complete basis. Transition metals' outer s and p shells, and the d shells of Ga to Br and In to I, are correlated in these valence bases with no counterpoise correction, which overbinds their saddles and complexes (by up to 26 kJ/mol, or 39%, in a few tests in MP2).", "thermal_terms": "Ideal gases at 1 bar, of rigid rotors with unscaled harmonic vibrations, each in one conformer. The entropy of modes under about 100 cm⁻¹ is damped by Grimme's formula. All the methods share these terms.", "rates": "Transition-state theory from the free reactants over each saddle, with Eckart's tunnelling. That is in series with their meeting, as hard spheres 5 Å across, and with the products' parting, by detailed balance with such a meeting (or for a single product, with its falling apart at kT/h). They're forward rates, in the limit of high pressure, with any complex in a steady state. An error of 10 kJ/mol changes one eightfold at 300 °C. The shared entropies' error can be tenfold too, and isn't in the spread."}, "known_errors": ["Against measurements on small molecules, ωB97M-V missed three of our five marks. Its reaction enthalpies are off by 7 kJ/mol on average (8%) in 27 cases with no transition metal, which passed, and by 20 (24%) in 14 with one, which missed. Its 16 rates of abstraction are off threefold on average, which passed. Its 12 other rates are off twentyfold, and their changes between like cases by 106%, which missed. The worst are its only two of transition metals: Ti(NMe2)4 with NH3 is ten million times too slow, for no known reason, and Fe(CO)4 with H2, which changes spin, 20,000 times too fast. Its 20 activation energies are off by 7 kJ/mol (42%), which missed. In that order CCSD(T), which lacks that Ti case, is off by 6%, 16%, elevenfold, eightfold and 21%. Four more cases have no calculated rate. Nearly all the rates are of silanes and germanes, and none is of Mo, W, Ru, Rh or Ir, nor of an exchange between centres, a silylation, an addition to an oxo or a transfer of O.", "In 47 random cases with a rate, most of them small, a separate search from other random starts gave one over ten times higher in 1 (2%), by 300,000 times, and over ten times lower in 2.", "DFT refines only the potential's lowest saddle for a stage, unless that fails. "], "molecules": {"Si(CH3)3(N(CH3)2)": {"spin": "singlet", "reacting_bonds": ["Si–N 1.74 Å, order 1.07"], "charges_e": ["Si +0.41"], "dipole_D": 0.31, "symmetry_number": 1}, "Zn(C2H5)2": {"spin": "singlet", "reacting_bonds": ["Zn–C 1.96 Å, order 0.97"], "charges_e": ["Zn +0.48"], "dipole_D": 0.13, "symmetry_number": 2}, "Si(CH2CH3)(CH3)3": {"spin": "singlet", "reacting_bonds": ["Si–C 1.88 Å, order 1.07"], "charges_e": ["Si +0.38"], "dipole_D": 0.05, "symmetry_number": 1}, "Zn(N(CH3)2)(C2H5)": {"spin": "singlet", "reacting_bonds": ["Zn–N 1.82 Å, order 0.98"], "charges_e": ["Zn +0.50"], "dipole_D": 0.35, "symmetry_number": 1}}, "reaction_enthalpy_at_298_K_kJ_mol": {"ωB97M-V": 19.8, "PW6B95-D3(BJ)": 18.5, "PBE0-D3(BJ)": 16.1, "r²SCAN-D4": 14.5, "CCSD(T)": 17.4, "range": "5.3 kJ/mol, 31% of their mean size", "signs": "agree"}, "of_which_zero_point_kJ_mol": 0.1, "reaction_entropy_at_298_K_J_mol_K": 6.1, "ωB97M-V_reaction_free_energy_at_1_bar_kJ_mol": {"100 °C": 17.5, "200 °C": 16.9, "300 °C": 16.4, "400 °C": 15.9}, "paths": [{"whole_spin": "singlet", "tries": 160, "path": "The lowest found. A lower one may exist.", "stages": [{"saddle_between": "the reactants' complex and the products' complex, by descents on the potential, whose saddle is like this one", "imaginary_mode_cm-1": "162i", "enthalpy_over_the_free_reactants_at_298_K_kJ_mol": {"ωB97M-V": 121.6, "PW6B95-D3(BJ)": 115.3, "PBE0-D3(BJ)": 121.0, "r²SCAN-D4": 117.9, "range": "6.3 kJ/mol, 5% of their mean size", "signs": "agree"}, "of_which_zero_point_kJ_mol": 9.4, "entropy_at_298_K_J_mol_K": -230.6, "parting": ["Si–N 1.99 Å, order 0.60", "Zn–C 2.25 Å, order 0.34"], "forming": ["Si–C 2.21 Å, order 0.67", "Zn–N 1.97 Å, order 0.52"], "charge_on_the_first_reactants_atoms_e": -0.11, "structure_Å": "C 0.00 0.00 0.00; H 0.23 0.40 1.00; H 0.85 0.24 -0.67; H -0.06 -1.10 0.07; N -1.25 0.57 -0.51; C -1.53 0.00 -1.83; H -1.75 -1.08 -1.74; H -2.40 0.48 -2.29; H -0.68 0.11 -2.52; Si -1.33 2.55 -0.30; C -3.15 2.87 -0.72; H -3.18 3.72 -1.42; H -3.65 2.03 -1.24; H -3.77 3.14 0.15; C -0.56 4.19 0.37; H 0.54 4.08 0.36; H -0.79 5.00 -0.34; H -0.85 4.52 1.37; C -0.40 2.75 -1.98; H -0.93 2.30 -2.84; H -0.25 3.81 -2.22; H 0.60 2.29 -1.95; Zn -2.76 0.51 0.74; C -1.50 2.02 1.84; H -1.51 1.01 2.32; H -0.47 2.33 2.07; C -2.50 2.89 2.61; H -2.65 3.87 2.13; H -3.50 2.42 2.65; H -2.19 3.08 3.65; C -4.48 -0.16 1.40; H -4.40 -0.27 2.49; H -4.64 -1.18 1.01; C -5.68 0.73 1.04; H -6.63 0.32 1.44; H -5.57 1.75 1.45; H -5.80 0.84 -0.05"}], "lowest_complexes_found": [{"what": "the reactants' complex", "enthalpy_over_the_free_reactants_at_298_K_kJ_mol": {"ωB97M-V": -40.6, "PW6B95-D3(BJ)": -35.9, "PBE0-D3(BJ)": -35.8, "r²SCAN-D4": -38.9, "range": "4.8 kJ/mol, 13% of their mean size", "signs": "agree"}, "entropy_at_298_K_J_mol_K": -197.7, "parting": ["Si–N 1.78 Å, order 0.87", "Zn–C 1.99 Å, order 0.97"], "forming": ["Si–C 3.93 Å, order 0.00", "Zn–N 2.29 Å, order 0.19"], "charge_on_the_first_reactants_atoms_e": 0.17}]}], "rates": {"°C": [100, 200, 300, 400], "log10_rate_constant_cm3_per_molecule_and_s": {"ωB97M-V": [-35.5, -31.7, -29.2, -27.4], "PW6B95-D3(BJ)": [-34.6, -31.0, -28.6, -26.9], "PBE0-D3(BJ)": [-35.4, -31.6, -29.1, -27.3], "r²SCAN-D4": [-35.0, -31.3, -28.8, -27.1], "range": [0.9, 0.7, 0.6, 0.5]}, "ωB97M-V_log10_chance_per_collision": [-25.9, -22.2, -19.7, -18.0], "ωB97M-V_limited_at_300_°C_by": "a saddle", "ωB97M-V_tunnelling_factor_at_the_highest_saddle": [1.0, 1.0, 1.0, 1.0]}, "run_times": ["search over shapes, conformers and spins, with the learned potential OrbMol-v2, 4 runs (15 to 22 atoms): 30 to 74 s each on 4 vCPUs (AMD EPYC).", "ωB97X-D3(BJ) relaxations and vibrations, and single points in four functionals, in PySCF, 4 runs (15 to 22 atoms): 303 to 660 s each on 8 vCPUs (AMD EPYC).", "search for a reaction's path, with the learned potential OrbMol-v2, 2 runs (37 atoms): 1,774 to 1,998 s each on 16 vCPUs (AMD EPYC).", "ωB97X-D3(BJ) saddle search and vibrations, and single points in four functionals, in PySCF (37 atoms): 5,666 s on 16 vCPUs (AMD EPYC).", "ωB97X-D3(BJ) relaxation of a complex, its vibrations, and single points in four functionals, in PySCF (37 atoms): 5,049 s on 16 vCPUs (Intel Xeon).", "CCSD(T) in a triple-zeta basis, and MP2 in that and a quadruple-zeta one, in PySCF (22 atoms): 2,165 s on 32 vCPUs (AMD EPYC).", "CCSD(T) in a triple-zeta basis, and MP2 in that and a quadruple-zeta one, in PySCF, 3 runs (15 to 20 atoms): 1,568 to 3,093 s each on 16 vCPUs (AMD EPYC)."]}